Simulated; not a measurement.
{"series": "Adsorption of SiH3(NSi2H6) on NHx-ended nitrides", "what_changes": "the nitride", "about": "These values are gathered from the members' own records, and the series may have further members that aren't given here. A pair of members is compared in the methods that have both. The methods disagree on it if two put it in opposite orders, each by more than any stated margin, and it's otherwise too close to tell if one is within that margin. Signs are counted likewise. A percentage is null where the mean size is within the margin. Agreement between methods doesn't show that they're right.", "quantities": [{"quantity": "adsorption energy, in eV", "methods_and_checks": ["Plane-wave PAW DFT, with one adsorbate in a periodic slab's cell. A learned potential proposed the poses, r²SCAN+rVV10 relaxed the best, and the other functionals took its lowest structure, which they relaxed again on metals and left as it was elsewhere, so another form may be lower in them. Each value is for the lowest structure found in which the adsorbate stays whole, counted from the clean slab and the free adsorbate, and is negative for binding. A member that reacted in every start, or in effect in its lowest structure, is missing. Reactions weren't searched for and no barrier was calculated, so a member with no remark on a lower product may be only metastable too. Members can also differ in their cell, as each one's coverage shows, and unlike surfaces in their slab's thickness and in how fully they're ended."], "members": [{"member": "AlN(0001), with NH₂ on three in four of the top Al atoms and NH₃ on the rest", "note": "1.0 per nm²; no bond to the surface; its class is unchecked against measurements", "r²SCAN+rVV10": -0.51, "rev-vdW-DF2": -0.46, "RPBE-D3": -0.5, "HSE06-D3": -0.61, "ωB97M-V": -0.59}, {"member": "β-Si₃N₄(0001) with 6.0 NH₂ and 6.0 NH per nm²", "note": "0.7 per nm²; no bond to the surface; its class is unchecked against measurements", "r²SCAN+rVV10": -0.48, "rev-vdW-DF2": -0.4, "RPBE-D3": -0.5, "HSE06-D3": -0.61, "ωB97M-V": -0.55}, {"member": "TiN(111), with a full layer of NH in the places of the next N", "note": "1.1 per nm²; no bond to the surface; its class is unchecked against measurements", "r²SCAN+rVV10": -0.52, "rev-vdW-DF2": -0.48, "vdW-DF2": -0.49}, {"member": "GaN(0001), with NH₂ on three in four of the top Ga atoms and NH₃ on the rest", "note": "1.0 per nm²; no bond to the surface; its class is unchecked against measurements", "r²SCAN+rVV10": -0.51, "rev-vdW-DF2": -0.44, "RPBE-D3": -0.49, "HSE06-D3": -0.61, "ωB97M-V": -0.58}, {"member": "θ-TaN(0001), with a full layer of NH in the places of the next N", "note": "1.1 per nm²; no bond to the surface; its class is unchecked against measurements", "r²SCAN+rVV10": -0.55, "rev-vdW-DF2": -0.49, "vdW-DF2": -0.5}], "agreement": {"margin": 0.05, "all methods": {"on_each_member's_sign": {"agree": 5, "disagree": 0}, "on_each_pair's_order": {"agree": 1, "disagree": 0, "too_close_to_tell": 9}}, "rev-vdW-DF2 against r²SCAN+rVV10": {"on_each_member's_sign": {"agree": 5, "disagree": 0}, "on_each_pair's_order": {"agree": 1, "disagree": 0, "too_close_to_tell": 9}, "mean_difference": 0.06, "mean_absolute_difference_as_percent_of_the_mean_size": 11.7, "mean_absolute_difference_in_changes_between_members_as_percent_of_their_mean_size": null}, "RPBE-D3 against r²SCAN+rVV10": {"on_each_member's_sign": {"agree": 3, "disagree": 0}, "on_each_pair's_order": {"agree": 0, "disagree": 0, "too_close_to_tell": 3}, "mean_difference": 0.00333, "mean_absolute_difference_as_percent_of_the_mean_size": 3.3, "mean_absolute_difference_in_changes_between_members_as_percent_of_their_mean_size": null}, "HSE06-D3 against r²SCAN+rVV10": {"on_each_member's_sign": {"agree": 3, "disagree": 0}, "on_each_pair's_order": {"agree": 0, "disagree": 0, "too_close_to_tell": 3}, "mean_difference": -0.11, "mean_absolute_difference_as_percent_of_the_mean_size": 22.0, "mean_absolute_difference_in_changes_between_members_as_percent_of_their_mean_size": null}, "ωB97M-V against r²SCAN+rVV10": {"on_each_member's_sign": {"agree": 3, "disagree": 0}, "on_each_pair's_order": {"agree": 0, "disagree": 0, "too_close_to_tell": 3}, "mean_difference": -0.0733, "mean_absolute_difference_as_percent_of_the_mean_size": 14.7, "mean_absolute_difference_in_changes_between_members_as_percent_of_their_mean_size": null}, "vdW-DF2 against r²SCAN+rVV10": {"on_each_member's_sign": {"agree": 2, "disagree": 0}, "on_each_pair's_order": {"agree": 0, "disagree": 0, "too_close_to_tell": 1}, "mean_difference": 0.04, "mean_absolute_difference_as_percent_of_the_mean_size": 7.5, "mean_absolute_difference_in_changes_between_members_as_percent_of_their_mean_size": null}}}]}